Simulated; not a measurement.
{"material": "P6₃/mmc CrSb(10-11) on P-42₁m BaS₃(100)", "family": "metals on semiconductors and insulators", "design": {"substrate": "BaS3", "film": "CrSb", "fit": 1}, "method": "One abrupt interface between two stoichiometric slabs in vacuum, at 0 K, with the film strained to the substrate. Indices are on the axes of each space group's standard setting. Each crystal was relaxed beforehand in r²SCAN+rVV10 in VASP. The learned potential PET-MAD ranked its faces and endings, and with D3 chose the arrangement, and but for magnetic metals and some other magnets set the film's thinning and inner displacements and each slab's far face, which DFT holds as they are. r²SCAN+rVV10 in our DFT code (PAW, 480 eV, dipole correction) relaxed up to 6 Å on each side of the interface, and the same atoms of each slab alone, for up to three pairs of endings. The values are those of the pair with the highest work of separation less the cost of its two cuts, which is the potential's less what the bare slabs gain in DFT. Band edges are those of the unstrained bulk crystals in HSE06, plus any spin–orbit shift from r²SCAN in VASP, lined up by the atoms' potentials in each slab's middle, and followed to the interface along any field there.", "check_against_measurements": {"summary": "The barriers were compared with published measurements on 249 pairs, whatever face was measured and with a pair's two barriers related by its measured gap, and were 0.45 eV off for electrons and 0.53 for holes (root mean square), with the largest misses on wide gaps. Their differences between two substrates under one metal beat predicting none, though for electrons only narrowly without the gaps of over 5 eV, but those between two metals on one substrate didn't: they were 0.44 eV off against 0.38, though 70% of those measured at 0.2 eV or more had the right sign. The works were compared with those of 62 pairs, mostly from liquid drops on ceramics or glass and then raised by 28% (the median by which the solid metals' calculated surface energies exceed their liquids' measured surface tensions), and were 0.76 J/m² too high on average, most of all on nitrides, SiC and diamond, and their differences were worse than predicting none (1.04 against 0.54 J/m²). The dipole is unchecked. Where two metals' barriers were calculated to differ by 0.65 eV or more, the measured difference was typically a third of that, so a ranking of metals is the calculation's, and may not hold in real contacts. The 25 electron barriers that were calculated at 0.6 eV or less, with 1.5 eV or more for holes, were 0.5 eV too low on average. About a fifth of the library was added after this comparison: most of its magnets, ordered alloys and semimetals, every crystal of over 24 atoms, and those with Pr, Nd or a noble gas. Eleven electron barriers with those metals, seven of them Cr's, were then 0.77 eV off, or 0.43 without Cr on BN, which was 2.2 eV too low. Three more were stopped unfinished.", "properties": {"electron barrier": {"bar": "missed, with an error in a change of substrate of 0.63 eV, against a bar of 0.40 and 1.31 for predicting no change", "least_change_taken_as_resolved": "0.65 eV"}, "hole barrier": {"bar": "missed, with an error in a change of substrate of 0.80 eV, against a bar of 0.40 and 1.71 for predicting no change", "least_change_taken_as_resolved": "0.8 eV"}}, "failed": {"a barrier's change between two metals on one substrate": "an error of 0.44 eV, against a bar of 0.40 and 0.38 for predicting no change", "work of separation": "an error in a change of 1.04 J/m², against a bar of 0.45 and 0.54 for predicting no change"}}, "known_limit": "Against measurements of liquid metals on crystals with a gap, this method's works of separation did worse than predicting no change. They are those of ideal, clean faces, and can be many times the measured ones, above all on diamond, SiC and nitrides.", "warnings": ["r²SCAN often makes a magnetic metal's moments too large, as it may CrSb's.", "Nothing tests how far the two crystals would react in time, or whether this interface could be grown. Other faces, endings or oxygen contents can give very different values."], "caution": "Some of these results are doubtful; see the notes after them.", "substrate": {"formula": "BaS3", "space_group": "P-42_1m", "lattice_lengths_A": [6.869, 6.869, 4.164], "face": "(100)", "cells_in_the_ending": 1, "outer_planes_before_relaxing": "S, BaS at 1.2 Å, S at 2.5 Å", "on_the_relaxed_bare_face": "each element's outermost atom lies at a depth of 0.0 Å for S and 1.5 Å for Ba", "hse06_gap_eV": 2.45, "r2scan_rvv10_gap_without_spin_orbit_coupling_eV": 1.77, "spin_orbit_coupling_included": true, "bare_ionisation_energy_eV": 5.9, "bare_electron_affinity_eV": 3.44}, "film": {"formula": "CrSb", "space_group": "P6_3/mmc", "lattice_lengths_A": [4.161, 4.161, 5.501], "face": "(10-11)", "cells_in_the_ending": 1, "outer_planes_before_relaxing": "Cr, CrSb at 1.4 Å, Sb at 1.8 Å", "on_the_relaxed_bare_face": "each element's outermost atom lies at a depth of 0.0 Å for Cr and 0.9 Å for Sb", "space_group_note": "The group is that without the spins. The cell was relaxed in a magnetic order of lower symmetry.", "note": "The lattice lengths are the unstrained crystal's, and the bare levels the strained film's.", "bare_work_function_eV": 3.93}, "fit": "2 cells of CrSb(10-11) on 2 of BaS₃(100), with [1-210] along [001], in 57.2 Å² and 80 atoms; the film is strained by +4.5% and +0.1% in the plane and −2.5% along its normal", "values": {"electron_barrier_eV": 0.97, "hole_barrier_eV": 1.48, "work_of_separation_J_per_m2": 2.35, "shortest_distance_across_A": 2.31, "interface_dipole_eV": -0.49}, "standard_errors": {}, "definitions": {"electron_barrier_eV": "The substrate's conduction edge less the Fermi level.", "hole_barrier_eV": "The Fermi level less the substrate's valence edge.", "work_of_separation_J_per_m2": "The energy to part the interface into two relaxed slabs, with the film still strained.", "shortest_distance_across_A": "The shortest distance between an atom of the substrate and one of the film.", "interface_dipole_eV": "How far joining raises the film's levels against the substrate's, from where a common vacuum level puts them."}, "search": ["the learned potential PET-MAD, with D3's dispersion, relaxed 32 placings of 2 pairs of endings, and has a work of separation of 3.53 J/m² for this one", "BaS₃ ends, before relaxing and in one cell of its face, in S, BaS at 1.2 Å, S at 2.5 Å", "CrSb ends, before relaxing and in one cell of its face, in Cr, CrSb at 1.4 Å, Sb at 1.8 Å", "the potential has no spin, and was given V in place of Cr", "in the search, magnetic CrSb kept its bulk's structure throughout"], "other_endings": [], "bonding": "shortest distance across 2.31 Å (Cr–S, the film's atom first); contacts within 1.17 times their covalent radii and 0.7 Å of both atoms' shortest: Cr–S 14.0 per nm² at 2.31–2.58 Å, Sb–Ba 3.5 per nm² at 3.62–3.82 Å", "magnetism": ["bulk CrSb is antiferromagnetic, with 3.4 µB on Cr, which came lowest from 6 collinear starts in VASP's r²SCAN before it was relaxed, by 107 meV for each magnetic atom; longer and non-collinear orders weren't tried, and the real crystal's may differ", "in our DFT code's spheres, which differ from VASP's, its magnetic atoms nearest the interface have 2.8 to 2.9 µB on Cr, against 3.8 µB on Cr at the bare face; inside the slab they have 3.3 µB on Cr", "CrSb's cells are counted as magnetic ones, and its slab's moments needn't cancel", "with spins started as in the bulk, the joined cell has −0.9 µB, and its parts −0.7"], "moments_of_the_structures_atoms_bohr_magnetons": [0.0, 0.0, 0.0, 0.0, 0.0, 0.0, 0.0, 0.0, 0.0, 0.0, 0.0, 0.0, 0.0, 0.0, 0.0, 0.0, 0.0, 0.0, 0.0, 0.0, 0.01, -0.0, -0.03, -0.0, -0.0, 0.0, -0.0, 0.0, -0.0, 0.0, 0.0, -0.0, 0.0, 0.0, 0.0, -0.0, 0.0, 0.0, 0.0, 0.0, 0.0, 0.0, 0.0, 0.0, 0.01, -0.0, -0.04, -0.0, -0.02, -3.5, 0.09, 3.15, 0.01, -3.18, 0.02, 3.34, 0.0, -3.3, 0.0, 3.23, -0.03, -2.93, -0.05, 2.9, -0.03, -3.5, 0.09, 3.14, 0.01, -3.18, 0.02, 3.32, -0.0, -3.24, 0.0, 3.25, -0.02, -2.87, -0.06, 2.82], "structure": {"cell_A": [[4.164, 0.0, 0.0], [0.0, 13.738, 0.0], [0.0, 0.0, 44.8]], "symbols": "S Ba S S S Ba S S S Ba S S S Ba S S S Ba S S S Ba S S S Ba S S S Ba S S S Ba S S S Ba S S S Ba S S S Ba S S Sb Cr Sb Cr Sb Cr Sb Cr Sb Cr Sb Cr Sb Cr Sb Cr Sb Cr Sb Cr Sb Cr Sb Cr Sb Cr Sb Cr Sb Cr Sb Cr", "substrate_atoms": 48, "positions_from_the_learned_potential_A": [[2.14, 1.43, 6.74], [4.14, 3.36, 8.21], [3.26, 0.14, 7.88], [2.14, 5.71, 9.13], [1.99, 2.17, 10.29], [4.14, 13.69, 11.45], [0.86, 3.41, 11.51], [1.99, 4.67, 12.71], [2.18, 1.23, 13.68], [0.0, 3.43, 14.91], [3.3, 0.0, 14.91], [2.18, 5.64, 16.14], [1.99, 2.2, 17.11], [0.0, 0.0, 18.34], [0.86, 3.43, 18.34], [1.99, 4.67, 19.57], [2.18, 1.23, 20.55], [4.14, 3.45, 21.6], [3.24, 13.7, 21.83], [2.31, 5.59, 23.02], [0.95, 2.6, 24.36], [3.0, 0.41, 25.17], [0.67, 2.69, 26.48], [2.58, 5.38, 26.72], [2.14, 8.3, 6.74], [4.14, 10.23, 8.21], [3.26, 7.01, 7.88], [2.14, 12.58, 9.13], [1.99, 9.04, 10.29], [4.14, 6.82, 11.45], [0.86, 10.28, 11.51], [1.99, 11.53, 12.71], [2.18, 8.1, 13.68], [0.0, 10.3, 14.91], [3.3, 6.87, 14.91], [2.18, 12.51, 16.14], [1.99, 9.07, 17.11], [0.0, 6.87, 18.34], [0.86, 10.3, 18.34], [1.99, 11.53, 19.57], [2.18, 8.1, 20.55], [0.01, 10.28, 21.74], [3.37, 6.84, 21.73], [2.09, 12.38, 22.93], [2.43, 9.29, 24.3], [0.34, 7.05, 25.0], [2.7, 9.52, 26.43], [0.76, 12.24, 26.7], [2.73, 11.33, 38.06], [0.64, 13.22, 37.81], [2.73, 1.37, 37.57], [0.64, 10.82, 36.34], [0.64, 13.39, 35.12], [2.73, 1.54, 34.87], [2.73, 10.3, 34.63], [2.73, 12.88, 33.4], [2.73, 1.72, 32.18], [2.73, 10.47, 31.93], [0.64, 12.36, 31.69], [0.64, 1.2, 30.46], [2.73, 10.65, 29.24], [0.64, 12.54, 28.99], [2.73, 0.69, 28.75], [0.64, 10.13, 27.52], [0.64, 4.46, 38.06], [2.73, 6.35, 37.81], [0.64, 8.24, 37.57], [2.73, 3.95, 36.34], [2.73, 6.52, 35.12], [0.64, 8.41, 34.87], [0.64, 3.43, 34.63], [0.64, 6.01, 33.4], [0.64, 8.59, 32.18], [0.64, 3.61, 31.93], [2.73, 5.5, 31.69], [2.73, 8.07, 30.46], [0.64, 3.78, 29.24], [2.73, 5.67, 28.99], [0.64, 7.56, 28.75], [2.73, 3.27, 27.52]], "relaxed_positions_A": [[2.14, 1.43, 6.74], [4.14, 3.36, 8.21], [3.26, 0.14, 7.88], [2.14, 5.71, 9.13], [1.99, 2.17, 10.29], [4.14, 13.69, 11.45], [0.86, 3.41, 11.51], [1.99, 4.67, 12.71], [2.18, 1.23, 13.68], [0.0, 3.43, 14.91], [3.3, 0.0, 14.91], [2.18, 5.64, 16.14], [1.99, 2.2, 17.11], [0.0, 0.0, 18.34], [0.86, 3.43, 18.34], [1.99, 4.67, 19.57], [2.18, 1.23, 20.55], [4.14, 3.44, 21.63], [3.26, 13.71, 21.81], [2.29, 5.56, 22.98], [0.94, 2.68, 24.38], [2.9, 0.36, 25.3], [0.69, 2.51, 26.44], [2.53, 5.39, 26.76], [2.14, 8.3, 6.74], [4.14, 10.23, 8.21], [3.26, 7.01, 7.88], [2.14, 12.58, 9.13], [1.99, 9.04, 10.29], [4.14, 6.82, 11.45], [0.86, 10.28, 11.51], [1.99, 11.53, 12.71], [2.18, 8.1, 13.68], [0.0, 10.3, 14.91], [3.3, 6.87, 14.91], [2.18, 12.51, 16.14], [1.99, 9.07, 17.11], [0.0, 6.87, 18.34], [0.86, 10.3, 18.34], [1.99, 11.53, 19.57], [2.18, 8.1, 20.55], [0.03, 10.28, 21.79], [3.35, 6.82, 21.71], [2.12, 12.38, 22.92], [2.34, 9.23, 24.16], [0.33, 6.96, 25.09], [2.61, 9.29, 26.25], [0.75, 12.26, 26.67], [2.7, 11.46, 38.26], [0.62, 13.35, 38.01], [2.7, 1.5, 37.77], [0.62, 10.95, 36.54], [0.62, 13.52, 35.32], [2.7, 1.68, 35.08], [2.7, 10.43, 34.83], [2.7, 13.01, 33.61], [2.71, 1.8, 32.35], [2.69, 10.54, 32.05], [0.62, 12.41, 31.8], [0.64, 1.23, 30.62], [2.7, 10.6, 29.28], [0.64, 12.57, 28.98], [2.73, 0.75, 28.9], [0.61, 10.06, 27.43], [0.62, 4.59, 38.26], [2.7, 6.48, 38.01], [0.62, 8.37, 37.77], [2.7, 4.08, 36.54], [2.7, 6.66, 35.32], [0.62, 8.55, 35.08], [0.62, 3.57, 34.83], [0.62, 6.14, 33.61], [0.61, 8.66, 32.34], [0.63, 3.68, 32.1], [2.71, 5.56, 31.83], [2.68, 8.12, 30.6], [0.61, 3.78, 29.38], [2.67, 5.72, 29.04], [0.59, 7.62, 28.84], [2.7, 3.24, 27.59]], "largest_force_eV_per_A": 0.078}, "notes_on_the_results": {"warnings": ["The joined cell has rearranged, moving an atom of S in BaS₃ by 2.3 Å, and another search could end elsewhere.", "The crystals have begun to react or mix, and the values include that. These atoms have lost at least half of their shortest bonds to their own crystal, and are bonded to the other: 4 S of BaS₃ (from S to Cr)."]}, "run_times": ["structure search with the learned potential PET-MAD and D3 (80 atoms): 166 s on 16 vCPUs (Intel Xeon).", "r²SCAN+rVV10 potentials and edges of a bulk crystal in our DFT code (8 atoms): 10 s on 16 vCPUs (Intel Xeon).", "HSE06 band edges of a bulk crystal in our DFT code (8 atoms): 15 s on 16 vCPUs (Intel Xeon).", "r²SCAN+rVV10 relaxation of a slab in our DFT code, 3 runs (32 to 80 atoms): 40 to 588 s each on 16 vCPUs (AMD EPYC).", "r²SCAN+rVV10 single point of a slab in our DFT code, 3 runs (32 to 80 atoms): 36 to 235 s each on 16 vCPUs (AMD EPYC, Intel Xeon)."]}